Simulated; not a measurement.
{"material": "P31c Si₃N₄(10-10) on P-3m1 HfS₂(0001)", "family": "junctions of semiconductors and insulators", "design": {"substrate": "HfS2", "film": "Si3N4 P31c", "fit": 1}, "method": "One abrupt interface between two stoichiometric slabs in vacuum, at 0 K, with the film strained to the substrate. Indices are on the axes of each space group's standard setting. Each crystal was relaxed beforehand in r²SCAN+rVV10 in VASP. The learned potential PET-MAD ranked its faces and endings, and with D3 chose the arrangement, and but for magnetic metals and some other magnets set the film's thinning and inner displacements and each slab's far face, which DFT holds as they are. r²SCAN+rVV10 in our DFT code (PAW, 480 eV, dipole correction) relaxed up to 6 Å on each side of the interface, and the same atoms of each slab alone, for up to three pairs of endings. The values are those of the pair with the highest work of separation less the cost of its two cuts, which is the potential's less what the bare slabs gain in DFT. Band edges are those of the unstrained bulk crystals in HSE06, plus any spin–orbit shift from r²SCAN in VASP, lined up by the atoms' potentials in each slab's middle, and followed to the interface along any field there.", "check_against_measurements": {"summary": "The valence offsets were compared with published measurements on 103 pairs, whatever face was measured, and the conduction offsets on 40, many of them derived from measured gaps. They were 0.91 and 0.93 eV off (root mean square). Half of the valence offsets were within 0.38 eV, but 19 missed by over 1 eV, and the worst by 3.9 eV. Sorted afterwards, those with a face that is said to be made neutral by a partly filled plane, or with a warning of a field, did no better than predicting no change, and those with a gap of over 6 eV were about 1.2 eV off. The work and the dipole are unchecked. About a fifth of the library was added after this comparison: most of its magnets, ordered alloys and semimetals, every crystal of over 24 atoms, and those with Pr, Nd or a noble gas.", "properties": {"valence offset": {"bar": "missed, with a mean error in a change of 0.92 eV, against a bar of 0.35 and 1.76 for predicting no change", "least_change_taken_as_resolved": "0.95 eV"}, "conduction offset": {"bar": "missed, with a mean error in a change of 0.70 eV, against a bar of 0.35 and 1.42 for predicting no change", "least_change_taken_as_resolved": "0.95 eV"}}}, "warnings": ["Only those faces of Si₃N₄ that have small cells were tried, so it may have one of lower energy.", "Nothing tests how far the two crystals would react in time, or whether this interface could be grown. Other faces, endings or oxygen contents can give very different values."], "caution": "Some of these results are doubtful; see the notes after them.", "substrate": {"formula": "HfS2", "space_group": "P-3m1", "lattice_lengths_A": [3.63, 3.63, 5.885], "face": "(0001)", "cells_in_the_ending": 1, "outer_planes_before_relaxing": "S, Hf at 1.4 Å, S at 2.9 Å", "on_the_relaxed_bare_face": "each element's outermost atom lies at a depth of 0.0 Å for S and 1.4 Å for Hf", "hse06_gap_eV": 1.85, "r2scan_rvv10_gap_without_spin_orbit_coupling_eV": 1.33, "spin_orbit_coupling_included": true, "bare_ionisation_energy_eV": 6.81, "bare_electron_affinity_eV": 4.96}, "film": {"formula": "Si3N4", "space_group": "P31c", "lattice_lengths_A": [7.744, 7.744, 5.614], "face": "(10-10)", "cells_in_the_ending": 1, "outer_planes_before_relaxing": "Si, SiN at 0.7 Å, N₄ at 1.2 Å, Si at 1.7 Å (the cut goes through a plane of Si₂, and leaves it partly filled, with Si)", "on_the_relaxed_bare_face": "each element's outermost atom lies at a depth of 0.0 Å for Si and 0.1 Å for N", "note": "The lattice lengths are the unstrained crystal's, and the bare levels the strained film's.", "hse06_gap_eV": 6.14, "r2scan_rvv10_gap_without_spin_orbit_coupling_eV": 5.31, "spin_orbit_coupling_included": false, "bare_ionisation_energy_eV": 6.51, "bare_electron_affinity_eV": 0.37}, "fit": "3 cells of Si₃N₄(10-10) on 11 of HfS₂(0001), with [1-21-3] along [5-4-10], in 125.5 Å² and 384 atoms; the film is strained by +0.8% and −4.5% in the plane and +1.1% along its normal", "values": {"valence_offset_eV": 0.82, "conduction_offset_eV": 5.12, "work_of_separation_J_per_m2": 0.55, "shortest_distance_across_A": 2.3, "interface_dipole_eV": 0.52, "alignment": "staggered (type II), with the lower conduction edge in HfS₂ and the higher valence edge in Si₃N₄"}, "standard_errors": {}, "definitions": {"valence_offset_eV": "The film's valence edge less the substrate's.", "conduction_offset_eV": "The film's conduction edge less the substrate's.", "work_of_separation_J_per_m2": "The energy to part the interface into two relaxed slabs, with the film still strained.", "shortest_distance_across_A": "The shortest distance between an atom of the substrate and one of the film.", "interface_dipole_eV": "How far joining raises the film's levels against the substrate's, from where a common vacuum level puts them."}, "search": ["the learned potential PET-MAD, with D3's dispersion, relaxed 32 placings of 2 pairs of endings, and has a work of separation of 0.85 J/m² for this one", "HfS₂ ends, before relaxing and in one cell of its face, in S, Hf at 1.4 Å, S at 2.9 Å", "Si₃N₄ ends, before relaxing and in one cell of its face, in Si, SiN at 0.7 Å, N₄ at 1.2 Å, Si at 1.7 Å (the cut goes through a plane of Si₂, and leaves it partly filled, with Si)"], "other_endings": ["in the same DFT with Si₃N₄ ending in N₂, Si₂N at 0.5 Å, Si at 1.1 Å, Si at 1.7 Å (the cut goes through a plane of N₄, and leaves it partly filled, with N₂), which ranks 0.31 J/m² behind: valence offset −1.53 eV, conduction offset +2.76 eV, dipole +0.02 eV and work of separation 0.21 J/m², with a bare ionisation energy of 8.37 eV for Si₃N₄ and N–S nearest across (its joined cell's furthest atom, of N, moved 1.21 Å; less sure, for a rearranged joined cell and a rearranged bare slab)"], "bonding": "shortest distance across 2.30 Å (Si–S, the film's atom first); contacts within 1.17 times their covalent radii and 0.7 Å of both atoms' shortest: Si–S 3.2 per nm² at 2.30–2.33 Å", "structure": {"cell_A": [[-1.815, 9.431, 0.0], [-12.704, -3.144, 0.0], [0.0, 0.0, 56.0]], "symbols": "S Hf S S Hf S S Hf S S Hf S S Hf S S Hf S S Hf S S Hf S S Hf S S Hf S S Hf S S Hf S S Hf S S Hf S S Hf S S Hf S S Hf S S Hf S S Hf S S Hf S S Hf S S Hf S S Hf S S Hf S S Hf S S Hf S S Hf S S Hf S S Hf S S Hf S S Hf S S Hf S S Hf S S Hf S S Hf S S Hf S S Hf S S Hf S S Hf S S Hf S S Hf S S Hf S S Hf S S Hf S Si Si N N N N N Si Si Si Si N N N N N N Si Si Si Si N N N N N Si Si Si Si N N N N N Si Si Si Si N N N N N N Si Si Si Si N N N N N Si Si Si Si N N N N N Si Si Si Si N N N N N N Si Si Si Si N N N N N Si Si Si Si N N N N N Si Si Si Si N N N N N N Si Si Si Si N N N N N Si Si Si Si N N N N N Si Si Si Si N N N N N N Si Si Si Si N N N N N Si Si Si Si N N N N N Si Si Si Si N N N N N N Si Si Si Si N N N N N Si Si Si Si N N N N N Si Si Si Si N N N N N N Si Si Si Si N N N N N Si Si Si Si N N N N N Si Si Si Si N N N N N N Si Si Si Si N N N N N Si Si Si Si N N N N N Si Si Si Si N N N N N N Si Si Si Si N N N N N Si Si", "substrate_atoms": 132, "positions_from_the_learned_potential_A": [[-9.08, 1.04, 7.01], [-10.89, -0.01, 8.45], [-10.89, 2.09, 9.88], [-9.07, 1.05, 12.89], [-10.89, 0.0, 14.33], [-10.89, 2.1, 15.77], [-9.07, 1.05, 18.78], [-10.89, 0.0, 20.22], [-10.89, 2.1, 21.65], [-9.08, 1.14, 24.6], [-10.86, 0.03, 26.04], [-10.88, 2.06, 27.6], [-10.89, 4.18, 7.01], [-12.71, 3.13, 8.45], [-12.71, 5.23, 9.88], [-10.89, 4.19, 12.89], [-12.7, 3.14, 14.33], [-12.7, 5.24, 15.77], [-10.89, 4.19, 18.78], [-12.7, 3.14, 20.22], [-12.7, 5.24, 21.65], [-10.94, 4.15, 24.7], [-12.63, 3.16, 26.24], [-12.62, 5.48, 27.64], [-5.45, 1.04, 7.01], [-7.27, -0.01, 8.45], [-7.26, 2.09, 9.88], [-5.44, 1.05, 12.89], [-7.26, -0.0, 14.33], [-7.26, 2.1, 15.77], [-5.44, 1.05, 18.78], [-7.26, -0.0, 20.22], [-7.26, 2.1, 21.65], [-5.36, 1.09, 24.56], [-7.23, -0.06, 25.8], [-7.16, 1.88, 27.5], [-7.26, 4.18, 7.01], [-9.08, 3.13, 8.45], [-9.08, 5.23, 9.88], [-7.26, 4.19, 12.89], [-9.07, 3.14, 14.33], [-9.07, 5.24, 15.77], [-7.26, 4.19, 18.78], [-9.07, 3.14, 20.22], [-9.07, 5.24, 21.65], [-7.3, 4.12, 24.68], [-9.15, 3.16, 26.17], [-9.1, 5.27, 27.5], [-9.08, 7.33, 7.01], [-10.89, 6.27, 8.45], [-9.08, -1.06, 9.88], [-9.07, 7.33, 12.89], [-10.89, 6.29, 14.33], [-9.07, -1.05, 15.77], [-9.07, 7.33, 18.78], [-10.89, 6.29, 20.22], [-9.07, -1.05, 21.65], [-9.01, 7.26, 24.5], [-10.81, 6.36, 25.95], [-9.0, -0.98, 27.34], [-1.82, 1.04, 7.01], [-3.64, -0.01, 8.45], [-3.63, 2.09, 9.88], [-1.81, 1.05, 12.89], [-3.63, -0.0, 14.33], [-3.63, 2.1, 15.77], [-1.81, 1.05, 18.78], [-3.63, -0.0, 20.22], [-3.63, 2.1, 21.65], [-1.81, 1.05, 24.6], [-3.63, -0.07, 26.02], [-3.57, 2.12, 27.48], [-3.63, 4.18, 7.01], [-5.45, 3.13, 8.45], [-5.45, 5.23, 9.88], [-3.63, 4.19, 12.89], [-5.44, 3.14, 14.33], [-5.44, 5.24, 15.77], [-3.63, 4.19, 18.78], [-5.44, 3.14, 20.22], [-5.44, 5.24, 21.65], [-3.62, 4.21, 24.6], [-5.41, 3.19, 25.99], [-5.44, 5.21, 27.5], [-5.45, 7.33, 7.01], [-7.27, 6.27, 8.45], [-5.45, -1.06, 9.88], [-5.44, 7.33, 12.89], [-7.26, 6.29, 14.33], [-5.44, -1.05, 15.77], [-5.44, 7.33, 18.78], [-7.26, 6.29, 20.22], [-5.44, -1.05, 21.65], [-5.47, 7.32, 24.57], [-7.26, 6.23, 26.09], [-5.46, -1.04, 27.42], [-10.89, -2.1, 7.01], [-1.82, 9.42, 8.45], [-12.71, -1.06, 9.88], [-10.89, -2.1, 12.89], [0.0, 0.0, 14.33], [-12.7, -1.05, 15.77], [-10.89, -2.1, 18.78], [0.0, 0.0, 20.22], [-12.7, -1.05, 21.65], [-10.92, -2.08, 24.62], [-0.05, 0.09, 26.1], [-12.72, -0.97, 27.5], [-12.71, 1.04, 7.01], [-1.82, 3.13, 8.45], [-1.82, 5.23, 9.88], [-12.7, 1.05, 12.89], [-1.81, 3.14, 14.33], [-1.81, 5.24, 15.77], [-12.7, 1.05, 18.78], [-1.81, 3.14, 20.22], [-1.81, 5.24, 21.65], [-12.71, 1.19, 24.69], [-1.76, 3.13, 25.96], [-1.98, 5.17, 27.57], [-1.82, 7.33, 7.01], [-3.64, 6.27, 8.45], [-3.63, 8.38, 9.88], [-1.81, 7.33, 12.89], [-3.63, 6.29, 14.33], [-3.63, 8.38, 15.77], [-1.81, 7.33, 18.78], [-3.63, 6.29, 20.22], [-3.63, 8.38, 21.65], [-1.72, 7.35, 24.78], [-3.69, 6.35, 26.01], [-3.65, 8.4, 27.5], [-13.76, 4.24, 48.99], [-1.78, 4.14, 48.38], [-3.4, 4.26, 48.89], [-1.21, 5.83, 48.49], [-1.1, 2.73, 48.69], [-2.16, 8.55, 48.45], [-11.55, -1.52, 48.07], [-13.49, 6.31, 47.84], [-10.5, -0.47, 47.3], [-1.21, 5.92, 46.68], [-12.91, -0.65, 47.32], [-11.69, 0.49, 46.6], [-1.63, 4.3, 46.54], [-13.23, 5.93, 46.17], [-9.58, -1.33, 46.13], [-3.33, 2.18, 46.13], [-0.74, 1.42, 46.01], [-11.41, 1.9, 45.67], [-2.97, 3.78, 45.62], [-12.31, -2.58, 45.07], [-9.78, -1.12, 44.46], [-2.23, 8.88, 44.03], [-11.38, -1.57, 44.05], [-11.75, 1.86, 43.95], [-2.96, 3.68, 43.89], [-1.56, 6.14, 43.59], [-12.6, 3.19, 43.29], [-10.56, 1.19, 42.9], [-2.4, 4.86, 42.76], [-11.7, -1.53, 42.36], [-0.66, 1.43, 42.07], [-11.13, 0.01, 41.77], [-12.66, 6.57, 41.7], [-3.17, 2.09, 41.6], [-1.33, 4.17, 41.57], [-1.59, 2.53, 41.14], [-13.18, 2.16, 40.58], [-11.13, 0.13, 40.04], [-3.21, 5.61, 40.02], [-1.63, 6.24, 39.73], [-11.46, -1.47, 39.48], [-1.38, 2.31, 39.44], [-12.27, 1.26, 39.44], [-2.38, 9.01, 39.4], [-3.45, 4.14, 39.14], [-14.1, 4.56, 38.86], [-0.24, 1.18, 38.84], [-2.29, 3.2, 38.3], [-12.48, 1.49, 37.74], [-3.14, 2.08, 37.3], [-1.36, 4.19, 37.27], [-1.77, 7.62, 37.17], [-0.24, 1.06, 37.11], [-11.55, 0.38, 36.8], [-9.88, 0.57, 36.51], [-13.28, 3.81, 36.11], [-12.38, -0.9, 35.98], [-1.71, 4.24, 35.58], [-3.38, 4.04, 35.29], [-1.12, 5.77, 34.98], [-0.84, 2.92, 34.92], [-2.3, 8.92, 34.84], [-11.29, -1.6, 34.86], [-13.42, 6.22, 34.39], [-10.47, -0.5, 33.81], [-1.18, 5.9, 33.24], [-13.19, -0.13, 33.21], [-11.6, 0.41, 32.91], [-1.5, 4.3, 32.7], [-4.09, 4.88, 32.7], [-2.39, 7.0, 32.72], [-3.24, 2.1, 32.55], [-0.73, 1.61, 32.3], [-11.08, 1.44, 31.59], [-2.98, 3.72, 32.11], [-12.36, -2.58, 31.53], [-9.88, -1.1, 31.01], [-2.65, 9.03, 30.86], [-11.26, -1.97, 30.37], [-12.01, 1.73, 30.24], [-3.0, 3.74, 30.31], [-1.56, 6.44, 30.12], [-12.67, 3.16, 30.6], [-2.76, 5.32, 29.7], [-8.31, -1.0, 48.99], [-10.86, 5.19, 48.38], [-12.48, 5.31, 48.89], [-10.29, 6.88, 48.49], [-10.18, 3.78, 48.69], [-9.42, 0.17, 48.45], [-7.92, 2.67, 48.07], [-8.04, 1.07, 47.84], [-6.87, 3.72, 47.3], [-10.28, 6.97, 46.68], [-9.28, 3.54, 47.32], [-8.06, 4.69, 46.6], [-10.71, 5.35, 46.54], [-7.78, 0.69, 46.17], [-5.95, 2.86, 46.13], [-12.4, 3.23, 46.13], [-9.82, 2.47, 46.01], [-7.78, 6.09, 45.67], [-12.04, 4.83, 45.62], [-8.68, 1.61, 45.07], [-6.15, 3.07, 44.46], [-9.49, 0.5, 44.03], [-7.75, 2.62, 44.05], [-8.12, 6.05, 43.95], [-12.04, 4.73, 43.89], [-10.64, 7.19, 43.59], [-8.97, 7.38, 43.29], [-6.93, 5.38, 42.9], [-11.47, 5.91, 42.76], [-8.07, 2.67, 42.36], [-9.73, 2.47, 42.07], [-7.5, 4.2, 41.77], [-7.21, 1.33, 41.7], [-12.25, 3.14, 41.6], [-10.4, 5.22, 41.57], [-10.66, 3.58, 41.14], [-9.55, 6.35, 40.58], [-7.5, 4.32, 40.04], [-12.29, 6.66, 40.02], [-8.89, -2.15, 39.73], [-7.83, 2.72, 39.48], [-10.46, 3.35, 39.44], [-8.64, 5.45, 39.44], [-9.64, 0.63, 39.4], [-12.52, 5.19, 39.14], [-8.66, -0.68, 38.86], [-9.32, 2.22, 38.84], [-11.37, 4.25, 38.3], [-8.85, 5.68, 37.74], [-12.22, 3.13, 37.3], [-10.43, 5.23, 37.27], [-9.03, -0.76, 37.17], [-9.32, 2.11, 37.11], [-7.92, 4.57, 36.8], [-6.25, 4.76, 36.51], [-7.84, -1.43, 36.11], [-8.75, 3.29, 35.98], [-10.79, 5.29, 35.58], [-12.45, 5.09, 35.29], [-10.16, 6.82, 34.98], [-9.92, 3.95, 34.92], [-9.55, 0.52, 34.84], [-7.66, 2.59, 34.85], [-7.96, 0.97, 34.4], [-6.83, 3.69, 33.8], [-10.18, 6.95, 33.23], [-9.57, 4.0, 33.19], [-7.97, 4.56, 32.85], [-10.56, 5.35, 32.78], [-13.24, 6.02, 32.73], [-9.59, -1.42, 32.71], [-12.51, 3.3, 32.42], [-9.87, 2.59, 32.28], [-7.41, 5.65, 31.55], [-12.06, 4.92, 32.21], [-8.67, 1.61, 31.56], [-6.19, 3.1, 31.04], [-9.75, 0.54, 30.81], [-7.62, 2.31, 30.46], [-8.25, 5.99, 30.15], [-12.03, 4.78, 30.48], [-8.88, -2.13, 30.02], [-9.07, 7.34, 30.47], [-12.01, 6.26, 29.7], [-4.68, 3.19, 48.99], [-5.41, -0.05, 48.38], [-7.03, 0.07, 48.89], [-4.84, 1.64, 48.49], [-6.55, 7.97, 48.69], [-5.79, 4.36, 48.45], [-4.29, 6.86, 48.07], [-4.41, 5.26, 47.84], [-3.24, 7.91, 47.3], [-4.84, 1.73, 46.68], [-5.65, 7.73, 47.32], [-2.62, -0.55, 46.6], [-5.26, 0.11, 46.54], [-4.15, 4.88, 46.17], [-2.32, 7.05, 46.13], [-8.77, 7.42, 46.13], [-6.19, 6.66, 46.01], [-2.34, 0.85, 45.67], [-6.6, -0.41, 45.62], [-5.05, 5.8, 45.07], [-2.53, 7.26, 44.46], [-5.86, 4.69, 44.03], [-4.12, 6.81, 44.05], [-2.67, 0.81, 43.95], [-6.59, -0.51, 43.89], [-5.19, 1.95, 43.59], [-3.53, 2.14, 43.29], [-1.49, 0.14, 42.9], [-6.03, 0.67, 42.76], [-4.44, 6.86, 42.36], [-6.1, 6.66, 42.07], [-3.87, 8.39, 41.77], [-3.58, 5.52, 41.7], [-8.62, 7.33, 41.6], [-4.96, -0.02, 41.57], [-7.03, 7.77, 41.14], [-4.11, 1.11, 40.58], [-3.87, 8.51, 40.04], [-6.84, 1.42, 40.02], [-5.26, 2.05, 39.73], [-4.2, 6.91, 39.48], [-6.83, 7.55, 39.44], [-3.2, 0.21, 39.44], [-6.01, 4.82, 39.4], [-7.08, -0.05, 39.14], [-5.03, 3.52, 38.86], [-5.69, 6.42, 38.84], [-5.92, -0.99, 38.3], [-3.4, 0.44, 37.74], [-8.59, 7.32, 37.3], [-4.99, -0.0, 37.27], [-5.4, 3.43, 37.17], [-5.69, 6.3, 37.11], [-4.29, 8.76, 36.8], [-2.62, 8.95, 36.51], [-4.21, 2.76, 36.11], [-5.12, 7.48, 35.98], [-5.34, 0.05, 35.58], [-7.01, -0.15, 35.29], [-4.74, 1.56, 35.0], [-6.32, 8.12, 34.92], [-5.92, 4.71, 34.82], [-4.05, 6.78, 34.84], [-4.32, 5.15, 34.36], [-3.26, 7.93, 33.82], [-4.7, 1.66, 33.26], [-5.97, 8.18, 33.19], [-2.59, -0.6, 32.94], [-5.14, 0.08, 32.74], [-7.76, 0.78, 32.74], [-5.89, 2.76, 32.72], [-8.86, 7.49, 32.29], [-6.17, 6.75, 32.27], [-2.18, 0.71, 31.8], [-6.63, -0.3, 32.1], [-4.99, 5.76, 31.52], [-2.67, 7.39, 31.04], [-6.09, 4.72, 30.81], [-3.95, 6.42, 30.34], [-2.91, 0.77, 30.26], [-6.75, -0.37, 30.33], [-5.25, 2.12, 29.95], [-3.57, 2.17, 29.78], [-6.64, 1.17, 29.62]], "relaxed_positions_A": [[-9.08, 1.04, 7.01], [-10.89, -0.01, 8.45], [-10.89, 2.09, 9.88], [-9.07, 1.05, 12.89], [-10.89, 0.0, 14.33], [-10.89, 2.1, 15.77], [-9.07, 1.05, 18.78], [-10.89, 0.0, 20.22], [-10.89, 2.1, 21.65], [-9.08, 1.14, 24.63], [-10.86, 0.03, 26.09], [-10.91, 2.06, 27.65], [-10.89, 4.18, 7.01], [-12.71, 3.13, 8.45], [-12.71, 5.23, 9.88], [-10.89, 4.19, 12.89], [-12.7, 3.14, 14.33], [-12.7, 5.24, 15.77], [-10.89, 4.19, 18.78], [-12.7, 3.14, 20.22], [-12.7, 5.24, 21.65], [-10.93, 4.16, 24.73], [-12.63, 3.14, 26.23], [-12.63, 5.46, 27.64], [-5.45, 1.04, 7.01], [-7.27, -0.01, 8.45], [-7.26, 2.09, 9.88], [-5.44, 1.05, 12.89], [-7.26, 0.0, 14.33], [-7.26, 2.1, 15.77], [-5.44, 1.05, 18.78], [-7.26, 0.0, 20.22], [-7.26, 2.1, 21.65], [-5.36, 1.08, 24.58], [-7.23, -0.06, 25.82], [-7.16, 1.88, 27.51], [-7.26, 4.18, 7.01], [-9.08, 3.13, 8.45], [-9.08, 5.23, 9.88], [-7.26, 4.19, 12.89], [-9.07, 3.14, 14.33], [-9.07, 5.24, 15.77], [-7.26, 4.19, 18.78], [-9.07, 3.14, 20.22], [-9.07, 5.24, 21.65], [-7.3, 4.11, 24.71], [-9.16, 3.17, 26.23], [-9.08, 5.27, 27.56], [-9.08, 7.33, 7.01], [-10.89, 6.27, 8.45], [-9.08, -1.06, 9.88], [-9.07, 7.33, 12.89], [-10.89, 6.29, 14.33], [-9.07, -1.05, 15.77], [-9.07, 7.33, 18.78], [-10.89, 6.29, 20.22], [-9.07, -1.05, 21.65], [-9.0, 7.24, 24.52], [-10.81, 6.34, 25.99], [-8.99, -0.99, 27.37], [-1.82, 1.04, 7.01], [-3.64, -0.01, 8.45], [-3.63, 2.09, 9.88], [-1.81, 1.05, 12.89], [-3.63, 0.0, 14.33], [-3.63, 2.1, 15.77], [-1.81, 1.05, 18.78], [-3.63, 0.0, 20.22], [-3.63, 2.1, 21.65], [-1.8, 1.04, 24.59], [-3.62, -0.09, 26.03], [-3.55, 2.09, 27.48], [-3.63, 4.18, 7.01], [-5.45, 3.13, 8.45], [-5.45, 5.23, 9.88], [-3.63, 4.19, 12.89], [-5.44, 3.14, 14.33], [-5.44, 5.24, 15.77], [-3.63, 4.19, 18.78], [-5.44, 3.14, 20.22], [-5.44, 5.24, 21.65], [-3.62, 4.19, 24.61], [-5.42, 3.18, 26.01], [-5.42, 5.2, 27.51], [-5.45, 7.33, 7.01], [-7.27, 6.27, 8.45], [-5.45, -1.06, 9.88], [-5.44, 7.33, 12.89], [-7.26, 6.29, 14.33], [-5.44, -1.05, 15.77], [-5.44, 7.33, 18.78], [-7.26, 6.29, 20.22], [-5.44, -1.05, 21.65], [-5.46, 7.3, 24.59], [-7.26, 6.22, 26.15], [-5.45, -1.04, 27.43], [-10.89, -2.1, 7.01], [-1.82, 9.42, 8.45], [-12.71, -1.06, 9.88], [-10.89, -2.1, 12.89], [0.0, 0.0, 14.33], [-12.7, -1.05, 15.77], [-10.89, -2.1, 18.78], [0.0, 0.0, 20.22], [-12.7, -1.05, 21.65], [-10.89, -2.08, 24.63], [-0.03, 0.07, 26.1], [-12.72, -1.0, 27.51], [-12.71, 1.04, 7.01], [-1.82, 3.13, 8.45], [-1.82, 5.23, 9.88], [-12.7, 1.05, 12.89], [-1.81, 3.14, 14.33], [-1.81, 5.24, 15.77], [-12.7, 1.05, 18.78], [-1.81, 3.14, 20.22], [-1.81, 5.24, 21.65], [-12.69, 1.16, 24.7], [-1.76, 3.11, 25.97], [-1.97, 5.16, 27.56], [-1.82, 7.33, 7.01], [-3.64, 6.27, 8.45], [-3.63, 8.38, 9.88], [-1.81, 7.33, 12.89], [-3.63, 6.29, 14.33], [-3.63, 8.38, 15.77], [-1.81, 7.33, 18.78], [-3.63, 6.29, 20.22], [-3.63, 8.38, 21.65], [-1.72, 7.34, 24.76], [-3.66, 6.33, 26.01], [-3.64, 8.38, 27.5], [-13.77, 4.24, 49.01], [-1.79, 4.14, 48.4], [-3.41, 4.26, 48.91], [-1.22, 5.83, 48.51], [-1.11, 2.73, 48.72], [-2.17, 8.55, 48.47], [-11.56, -1.52, 48.1], [-13.5, 6.31, 47.86], [-10.51, -0.47, 47.32], [-1.21, 5.92, 46.7], [-12.92, -0.65, 47.34], [-11.7, 0.5, 46.63], [-1.64, 4.3, 46.56], [-13.23, 5.93, 46.19], [-9.59, -1.33, 46.16], [-3.34, 2.18, 46.16], [-0.75, 1.42, 46.04], [-11.42, 1.9, 45.7], [-2.98, 3.78, 45.65], [-12.32, -2.58, 45.09], [-9.79, -1.12, 44.49], [-2.24, 8.88, 44.05], [-11.39, -1.57, 44.07], [-11.76, 1.86, 43.97], [-2.97, 3.68, 43.91], [-1.57, 6.14, 43.61], [-12.61, 3.19, 43.31], [-10.57, 1.19, 42.92], [-2.4, 4.86, 42.78], [-11.7, -1.52, 42.39], [-0.67, 1.43, 42.09], [-11.14, 0.01, 41.79], [-12.66, 6.57, 41.73], [-3.18, 2.09, 41.62], [-1.34, 4.18, 41.6], [-1.59, 2.54, 41.16], [-13.19, 2.16, 40.6], [-11.14, 0.13, 40.06], [-3.22, 5.61, 40.04], [-1.64, 6.24, 39.75], [-11.47, -1.47, 39.5], [-1.39, 2.31, 39.46], [-12.28, 1.26, 39.46], [-2.39, 9.01, 39.42], [-3.46, 4.14, 39.17], [-14.11, 4.57, 38.88], [-0.25, 1.18, 38.86], [-2.3, 3.21, 38.32], [-12.49, 1.49, 37.76], [-3.15, 2.08, 37.32], [-1.37, 4.19, 37.29], [-1.78, 7.62, 37.19], [-0.25, 1.06, 37.13], [-11.56, 0.38, 36.83], [-9.89, 0.57, 36.53], [-13.29, 3.81, 36.14], [-12.39, -0.9, 36.0], [-1.72, 4.24, 35.61], [-3.39, 4.05, 35.31], [-1.13, 5.77, 34.99], [-0.84, 2.93, 34.93], [-2.31, 8.91, 34.85], [-11.3, -1.6, 34.86], [-13.43, 6.22, 34.41], [-10.48, -0.49, 33.83], [-1.19, 5.89, 33.25], [-13.2, -0.12, 33.23], [-11.61, 0.41, 32.9], [-1.51, 4.3, 32.7], [-4.1, 4.88, 32.71], [-2.39, 7.0, 32.71], [-3.27, 2.1, 32.53], [-0.74, 1.61, 32.32], [-11.08, 1.46, 31.61], [-2.98, 3.73, 32.13], [-12.37, -2.56, 31.54], [-9.89, -1.08, 31.02], [-2.65, 9.03, 30.85], [-11.27, -1.96, 30.39], [-12.0, 1.74, 30.23], [-3.0, 3.74, 30.31], [-1.56, 6.44, 30.1], [-12.67, 3.18, 30.59], [-2.76, 5.32, 29.72], [-8.32, -1.0, 49.01], [-10.87, 5.19, 48.4], [-12.49, 5.31, 48.91], [-10.3, 6.88, 48.51], [-10.19, 3.78, 48.72], [-9.43, 0.17, 48.47], [-7.93, 2.67, 48.1], [-8.05, 1.07, 47.86], [-6.88, 3.72, 47.32], [-10.29, 6.97, 46.7], [-9.29, 3.54, 47.34], [-8.07, 4.69, 46.63], [-10.72, 5.35, 46.56], [-7.79, 0.69, 46.19], [-5.96, 2.87, 46.16], [-12.41, 3.23, 46.16], [-9.83, 2.47, 46.04], [-7.79, 6.1, 45.7], [-12.05, 4.83, 45.65], [-8.69, 1.61, 45.09], [-6.16, 3.07, 44.49], [-9.5, 0.5, 44.05], [-7.76, 2.63, 44.07], [-8.13, 6.05, 43.97], [-12.05, 4.73, 43.91], [-10.65, 7.19, 43.61], [-8.98, 7.38, 43.31], [-6.94, 5.38, 42.92], [-11.48, 5.91, 42.78], [-8.07, 2.67, 42.39], [-9.74, 2.48, 42.09], [-7.51, 4.2, 41.79], [-7.22, 1.34, 41.73], [-12.26, 3.14, 41.62], [-10.41, 5.22, 41.6], [-10.67, 3.58, 41.16], [-9.56, 6.35, 40.6], [-7.51, 4.32, 40.06], [-12.3, 6.66, 40.04], [-8.9, -2.14, 39.75], [-7.84, 2.72, 39.5], [-10.47, 3.36, 39.46], [-8.65, 5.45, 39.46], [-9.65, 0.63, 39.42], [-12.53, 5.19, 39.17], [-8.67, -0.67, 38.88], [-9.33, 2.23, 38.86], [-11.38, 4.25, 38.32], [-8.86, 5.68, 37.76], [-12.23, 3.13, 37.32], [-10.44, 5.24, 37.29], [-9.04, -0.76, 37.19], [-9.32, 2.11, 37.13], [-7.93, 4.57, 36.83], [-6.26, 4.76, 36.53], [-7.85, -1.43, 36.14], [-8.76, 3.29, 36.0], [-10.8, 5.29, 35.61], [-12.46, 5.1, 35.31], [-10.17, 6.82, 34.99], [-9.92, 3.96, 34.93], [-9.56, 0.52, 34.85], [-7.68, 2.6, 34.85], [-7.97, 0.97, 34.42], [-6.84, 3.7, 33.81], [-10.19, 6.94, 33.25], [-9.58, 4.01, 33.21], [-7.98, 4.56, 32.84], [-10.56, 5.34, 32.78], [-13.25, 6.02, 32.73], [-9.6, -1.42, 32.71], [-12.52, 3.29, 32.4], [-9.87, 2.6, 32.28], [-7.42, 5.66, 31.55], [-12.07, 4.92, 32.22], [-8.68, 1.62, 31.58], [-6.18, 3.11, 31.06], [-9.76, 0.56, 30.81], [-7.61, 2.32, 30.48], [-8.24, 6.01, 30.13], [-12.03, 4.79, 30.47], [-8.89, -2.12, 30.02], [-9.07, 7.36, 30.47], [-12.02, 6.28, 29.73], [-4.69, 3.2, 49.01], [-5.42, -0.05, 48.4], [-7.04, 0.07, 48.91], [-4.85, 1.64, 48.51], [-6.56, 7.97, 48.72], [-5.8, 4.36, 48.47], [-4.3, 6.87, 48.1], [-4.42, 5.26, 47.86], [-3.25, 7.91, 47.32], [-4.84, 1.73, 46.7], [-5.66, 7.73, 47.34], [-2.63, -0.55, 46.63], [-5.27, 0.11, 46.56], [-4.16, 4.88, 46.19], [-2.33, 7.06, 46.16], [-8.78, 7.42, 46.16], [-6.2, 6.66, 46.04], [-2.35, 0.86, 45.7], [-6.61, -0.41, 45.65], [-5.06, 5.8, 45.09], [-2.53, 7.26, 44.49], [-5.87, 4.69, 44.05], [-4.13, 6.82, 44.07], [-2.68, 0.81, 43.97], [-6.6, -0.51, 43.91], [-5.2, 1.95, 43.61], [-3.54, 2.14, 43.31], [-1.5, 0.15, 42.92], [-6.03, 0.67, 42.78], [-4.44, 6.86, 42.39], [-6.11, 6.67, 42.09], [-3.88, 8.39, 41.79], [-3.59, 5.53, 41.73], [-8.63, 7.33, 41.62], [-4.96, -0.02, 41.6], [-7.04, 7.78, 41.16], [-4.12, 1.11, 40.6], [-3.88, 8.51, 40.06], [-6.85, 1.42, 40.04], [-5.27, 2.05, 39.75], [-4.21, 6.92, 39.5], [-6.84, 7.55, 39.46], [-3.21, 0.21, 39.46], [-6.02, 4.82, 39.42], [-7.09, -0.05, 39.17], [-5.04, 3.52, 38.88], [-5.7, 6.42, 38.86], [-5.93, -0.99, 38.32], [-3.41, 0.44, 37.76], [-8.6, 7.32, 37.32], [-5.0, -0.0, 37.29], [-5.41, 3.43, 37.19], [-5.69, 6.3, 37.13], [-4.3, 8.76, 36.83], [-2.63, 8.96, 36.53], [-4.22, 2.76, 36.14], [-5.13, 7.48, 36.0], [-5.35, 0.05, 35.61], [-7.02, -0.14, 35.31], [-4.74, 1.56, 35.01], [-6.32, 8.13, 34.94], [-5.93, 4.71, 34.84], [-4.06, 6.78, 34.84], [-4.34, 5.15, 34.39], [-3.26, 7.92, 33.83], [-4.72, 1.66, 33.28], [-5.98, 8.18, 33.22], [-2.6, -0.6, 32.96], [-5.14, 0.08, 32.73], [-7.77, 0.77, 32.75], [-5.89, 2.77, 32.73], [-8.87, 7.48, 32.28], [-6.17, 6.76, 32.26], [-2.19, 0.72, 31.87], [-6.64, -0.3, 32.11], [-4.99, 5.77, 31.53], [-2.67, 7.4, 31.04], [-6.09, 4.73, 30.8], [-3.94, 6.41, 30.35], [-2.89, 0.76, 30.31], [-6.76, -0.36, 30.32], [-5.24, 2.13, 29.95], [-3.56, 2.17, 29.8], [-6.64, 1.18, 29.65]], "largest_force_eV_per_A": 0.045}, "notes_on_the_results": {"warnings": ["The slab of Si₃N₄ carries a field, by which its levels are put 0.23 eV higher at the interface than in its middle. The values are less sure for that.", "Alone, the slab of Si₃N₄ has states deep in its gap, as a face that isn't fully reconstructed does. Its bare levels, the dipole and the work may therefore be far from a real surface's, and so may the line-up where the crystals hardly bond.", "The joined cell has next to no gap in r²SCAN, so the offsets depend on how the states there are filled."]}, "run_times": ["structure search with the learned potential PET-MAD and D3 (384 atoms): 2,219 s on 16 vCPUs (AMD EPYC).", "r²SCAN+rVV10 potentials and edges of a bulk crystal in our DFT code, 2 runs (3 to 28 atoms): 5 to 8 s each on 16 vCPUs (AMD EPYC).", "HSE06 band edges of a bulk crystal in our DFT code, 2 runs (3 to 28 atoms): 8 to 12 s each on 16 vCPUs (AMD EPYC).", "r²SCAN+rVV10 relaxation of a slab in our DFT code, 5 runs (132 to 384 atoms): 57 to 3,456 s each on 16 vCPUs (AMD EPYC).", "r²SCAN+rVV10 single point of a slab in our DFT code, 5 runs (132 to 384 atoms): 39 to 737 s each on 16 vCPUs (AMD EPYC)."]}